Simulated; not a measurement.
{"property": "how strain changes a point defect's energies", "host": "monoclinic HfO2", "formula": "HfO2", "defect": "Si on a site of Hf paired with an interstitial F", "symbol": "Si_Hf–F_i", "method": "Plane-wave PAW DFT, in a supercell of 144 sites with one k-point away from Γ, Gaussian smearing of 0.01 eV and no symmetry, at 0 K and without vibrations, dispersion or spin–orbit coupling. Each charge starts from its own lowest site, structure and spin, which a search of many sites, rebonded shapes and random moves had found in r²SCAN and HSE06, without strain and with an older build. HSE06 relaxed the atoms to 0.005 eV/Å without strain, and to 0.01 at each strain of the series. DD-r²SCAN and r²SCAN each moved the atoms again, without strain. Each method has its own lattice and elastic constants, and its cutoff's middle is 510 eV in HSE06, 570 eV in DD-r²SCAN and 570 eV in r²SCAN. DD-r²SCAN is a dielectric-dependent global hybrid on r²SCAN, whose 22.0% of exact exchange is the inverse of r²SCAN's optical permittivity. Each relaxed cell was searched for lower electronic states. A strained one starts from the unstrained structure and magnetic order, so another form may come lower under strain. Dipoles come from the stress less the perfect supercell's, averaged over the defect's own symmetry. Charged formation energies have Kumagai and Oba's correction, with r²SCAN's static permittivity and its slope in the strain. Their dipoles take the band edge's own slope, in place of the program's estimated offset.", "known_error": "Against measurements, and as a share of their mean size, HSE06 missed the volumes of 12 dopants in Si, Ge, GaAs and diamond by 20% on average, the pressure shifts of 16 levels in Si, Ge, GaAs and InP by 19%, and the traceless dipoles of 6 defects in Si and diamond by 26%, with every clear sign right. Most of those levels' shifts are largely the band's own. No other host was checked, and so no oxide or nitride.", "definitions": "Strain and stress are positive in tension. The conventional cell's a lies along x and its b in the plane of x and y, and tensors are listed as xx, yy, zz, yz, xz and xy. The elastic dipole is minus the formation energy's slope in the strain, with the atoms' chemical potentials fixed. The relaxation volume is that energy's slope in the pressure, where 1 Å³ is 6.24 meV/GPa. It's the crystal's change of volume at a fixed number of sites. An atom's listed neighbours are only its nearest, and may leave out bonds that are over about a tenth longer. A charged defect's values depend on where its electrons go, and have the Fermi level tied to the valence band's top unless they name the conduction band. Where a strain splits either edge, dipoles and slopes take its mean, while the series takes the highest valence state and the lowest conduction one. Under biaxial strain the crystal is a film on the named plane with a free face, and under uniaxial stress a bar along the named direction with free sides, both by linear elasticity. The values hold only for the printed form and its copies under the host's symmetry. Any form on an unlike site or along an unlike bond wasn't strained, though it can lie close in energy and have slopes of the other sign.", "notes": ["By the search it can also take the charge -3, 0 and +2, at which it wasn't strained."], "host_crystal": {"space_group": "P2_1/c", "a_b_c_Å": {"HSE06": [5.127, 5.174, 5.302], "DD-r²SCAN": [5.102, 5.164, 5.274], "r²SCAN": [5.113, 5.182, 5.295]}, "β_in_HSE06_degrees": 99.6, "volume_per_atom_Å3": {"HSE06": 11.56, "DD-r²SCAN": 11.42, "r²SCAN": 11.53}, "bulk_modulus_GPa": {"HSE06": 209, "DD-r²SCAN": 202, "r²SCAN": 195}, "elastic_constants_in_HSE06_GPa": {"C11": 358, "C12": 180, "C13": 107, "C15": 45, "C22": 421, "C23": 174, "C25": -9, "C33": 305, "C35": 2, "C44": 97, "C46": -11, "C55": 101, "C66": 141}, "band_gap_eV": {"HSE06": 5.72, "DD-r²SCAN": 6.59, "r²SCAN": 4.59}, "gap_under_pressure_meV_per_GPa": {"HSE06": 0.4, "DD-r²SCAN": 7.8, "r²SCAN": 5.4}, "dipole_to_add_per_unit_charge_for_the_conduction_band_in_HSE06_eV": [0.9, 1.7, -2.1, 0.0, -2.7, 0.0]}, "states": [{"charge": -1, "net_spin_μB": 0, "structure_in_HSE06": {"point_group_within_0.1_Å": "1", "in_words": "One Si has 1 F at 1.53 Å and 3 O at 1.59 to 1.62 Å, and lies 0.91 Å from a site of Hf, which in the perfect crystal has 7 neighbours at a mean 2.15 Å. One F has 1 Si at 1.53 Å, and lies 0.62 Å from a site of Hf, which in the perfect crystal has 7 neighbours at a mean 2.15 Å. The host's other largest moves are O by 0.46 Å, O by 0.38 Å, O by 0.37 Å and O by 0.35 Å.", "nearest_atoms_Å": ["Si 0.71 0.20 0.18", "F -0.71 -0.20 -0.18", "O 1.13 1.39 -0.80", "O 1.72 -1.05 0.20", "O 0.74 0.67 1.73", "O -0.92 -1.80 -1.75", "O -1.45 -1.86 1.28", "O -1.39 1.16 -1.97", "O -1.96 1.27 1.18"]}, "Bader_charges_and_volumes_in_HSE06": "Si +3.33 e and 2.6 Å³; F -0.90 e and 10.6 Å³; the perfect host's Hf +2.77 e and 9.8 Å³; the perfect host's O -1.39 e and 12.5 Å³", "elastic_dipole_eV": {"HSE06": [21.0, 14.6, 20.5, -0.7, -0.1, -0.9], "DD-r²SCAN": [21.7, 14.7, 22.9, -0.7, -0.6, -0.9], "r²SCAN": [21.0, 14.4, 21.7, -0.7, -0.4, -1.0]}, "relaxation_volume_Å3": {"HSE06": 15.4, "DD-r²SCAN": 17.5, "r²SCAN": 17.3}, "relaxation_volume_with_the_Fermi_level_at_the_conduction_band_Å3": {"HSE06": 15.3, "DD-r²SCAN": 16.3, "r²SCAN": 16.4}, "slopes_of_the_formation_energy": {"meV_per_%_of_biaxial_strain": {"(0 0 1)": {"HSE06": -168, "DD-r²SCAN": -147, "r²SCAN": -147}}, "meV_per_%_of_strain_under_uniaxial_stress": {"[1 0 0]": {"HSE06": -129, "DD-r²SCAN": -145, "r²SCAN": -136}}}}], "agreement_of_the_methods": "Each of the defect's volumes and slopes has 3 methods. Of the 4 that aren't close to zero, they agree on every sign, and their range is a median 12% of the largest size.", "series_in_HSE06": {"hydrostatic_pressure": {"volume_change_%": [-1.5, 0.0, 1.5], "pressure_GPa": [3.05, 0.0, -3.16], "band_gap_eV": [5.732, 5.718, 5.723], "charge_-1": {"change_in_formation_energy_meV": [317, 0, -287], "mean_distance_from_Si_to_its_1_nearest_F_Å": [1.524, 1.527, 1.53], "mean_distance_from_F_to_its_1_nearest_Si_Å": [1.524, 1.527, 1.53]}}, "biaxial_strain_on_(0 0 1)": {"strain_%": [-2.0, -1.0, 0.0, 1.0, 2.0], "stress_GPa": [-8.91, -4.41, 0.0, 4.24, 8.28], "volume_change_per_unit_strain": 1.08, "band_gap_eV": [5.882, 5.782, 5.718, 5.67, 5.63], "rise_of_the_valence_top_beyond_its_mean_slope_meV": [-37, -8, 0, -7, -28], "charge_-1": {"change_in_formation_energy_meV": [244, 146, 0, -184, -398], "mean_distance_from_Si_to_its_1_nearest_F_Å": [1.541, 1.531, 1.527, 1.526, 1.526], "mean_distance_from_F_to_its_1_nearest_Si_Å": [1.541, 1.531, 1.527, 1.526, 1.526]}}, "uniaxial_stress_along_[1 0 0]": {"strain_%": [-1.0, 0.0, 1.0], "stress_GPa": [-2.48, 0.0, 2.59], "volume_change_per_unit_strain": 0.49, "band_gap_eV": [5.737, 5.718, 5.7], "charge_-1": {"change_in_formation_energy_meV": [126, 0, -132], "mean_distance_from_Si_to_its_1_nearest_F_Å": [1.528, 1.527, 1.526], "mean_distance_from_F_to_its_1_nearest_Si_Å": [1.528, 1.527, 1.526]}}}, "run_times": ["HSE06 relaxation and search for lower states of the perfect supercell, in the DFT code (144 atoms): 42 s on one H200.", "HSE06 relaxation and search for lower states, in the DFT code (145 atoms): 40 s on one H200.", "HSE06 relaxations and searches for lower states under strain of the perfect supercell, in the DFT code, 2 runs (144 atoms): 76 to 92 s each on one H200.", "HSE06 relaxations and searches for lower states under strain of the perfect supercell, in the DFT code (144 atoms): 138 s on one H100.", "HSE06 relaxations and searches for lower states under strain, in the DFT code (145 atoms): 296 s on one H200.", "DD-r²SCAN relaxation and search for lower states of the perfect supercell, in the DFT code (144 atoms): 56 s on one H200.", "DD-r²SCAN relaxation and search for lower states, in the DFT code (145 atoms): 53 s on one H200.", "r²SCAN relaxation and search for lower states of the perfect supercell, in the DFT code (144 atoms): 178 s on 16 vCPUs (AMD EPYC).", "r²SCAN relaxation and search for lower states, in the DFT code (145 atoms): 324 s on 16 vCPUs (Intel Xeon)."]}